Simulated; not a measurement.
{"formula": "CaNb2N4", "space_group": "Cmcm", "property": "Bader charges", "method": {"name": "r²SCAN, with Bader's analysis of the density", "program": "our DFT code", "known_error": "In our tests on over 100 crystals, our DFT code's and VASP's mean charges of an element differed by 0.01 e in the median, and by about 0.3 e at most, in perchlorates, where our DFT code's match a calculation with all the electrons."}, "notes": ["Sites are numbered by element in the order of the structure's list, and are given only where an element's atoms differ by 0.05 e or more.", "A Bader charge is not an oxidation state: in a salt it's usually smaller, and in an alloy it also counts how the atoms share the space.", "Our own script averages the atoms' charges, and gives any maximum of the density on a bond between two like atoms of a non-metal or metalloid to those atoms."], "structure": {"cell": {"a": 3.093, "b": 10.309, "c": 10.482}, "sites": [["Ca", "4c", 0, 0.1109, 0.25], ["Nb", "8f", 0, 0.3662, 0.0769], ["N", "4a", 0, 0, 0], ["N", "4c", 0, 0.4392, 0.25], ["N", "8f", 0, 0.257, 0.61]], "relaxed_in": "r²SCAN", "starting_structure": "a guess, made by putting other elements into another crystal's structure, and relaxing or resizing it with learned potentials"}, "values": {"mean_charges_e": {"Ca": 1.49, "Nb": 2.44, "N": -1.59}, "charges_of_unlike_sites_e": {"N1": -1.68, "N2": -1.53, "N3": -1.58}, "mean_basin_volumes_Å3": {"Ca": 11.1, "Nb": 9.9, "N": 13.2}}, "ground_state": {"method": "r²SCAN", "program": "our DFT code", "energy_above_hull_meV_per_atom": 0, "magnetic_order": "none"}, "notes_on_the_results": {"notes": ["The remaining notes are on the crystal's structure and ground state.", "At its size, the gap in r²SCAN is typically 20 to 40% too narrow, by our tests, and can be under half the real one."]}, "run_times": {"this_property": ["Our DFT code, r²SCAN single point with Bader charges (14 atoms, 240 k-points): 23 s on 4 vCPUs (AMD EPYC)."]}}